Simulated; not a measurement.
{"formula": "FrCeCdSe3", "space_group": "Cmcm", "property": "altermagnetism and spin splitting", "method": {"name": "r²SCAN+rVV10", "program": "dft", "known_error": "Its classing of a given order agreed with a second analysis for all 137 antiferromagnets in our tests, so it is as sure as the calculated order and structure."}, "notes": ["The values leave out spin–orbit coupling.", "The remaining notes are on the crystal's structure and ground state.", "Nearly all the compounds of Fr from which the hull is built are copies of like elements' compounds, so a missing competing phase is likelier than usual.", "r²SCAN leaves the 4f electron of trivalent Ce at the Fermi level, which can make an insulator a metal. A partly filled 4f shell has several states in r²SCAN, and a calculation can end in one that is up to 0.1 eV per atom above the lowest.", "r²SCAN+rVV10 can choose the wrong magnetic order, or give one to a crystal that really has none."], "caution": "The crystal's structure or ground state is in some doubt; see the notes after the results.", "structure": {"cell": {"a": 4.401, "b": 16.034, "c": 11.435}, "sites": [["Fr", "4c", 0, 0.258, 0.25], ["Ce", "4a", 0, 0, 0], ["Cd", "4c", 0, 0.5408, 0.25], ["Se", "4c", 0, 0.9421, 0.25], ["Se", "8f", 0, 0.3786, 0.5518]], "relaxed_in": "r²SCAN+rVV10", "starting_structure": "a guess, made by putting other elements into another crystal's structure, with its cell estimated from like compounds, by learned potentials and a fit to DFT's volumes"}, "values": {"is_altermagnet": false, "largest_spin_moment_within_a_sphere_μB": 1.02, "best_other_order_less_best_altermagnet_meV_per_magnetic_atom": -0.5}, "ground_state": {"method": "r²SCAN+rVV10", "program": "dft", "energy_above_hull_meV_per_atom": 0, "magnetic_order": "antiferromagnetic"}, "notes_on_the_results": {"notes": ["In the calculated order, spins are opposed in all of the Ce–Ce pairs at 4.40 Å and in all at 5.72 Å. The real crystal's pattern can be another.", "It isn't an altermagnet, since a translation takes one spin's atoms to the other's, which makes the two spins' bands the same at every k-point. Of the orders that were searched, the best altermagnet lies 0.5 meV per Ce higher. That compares the best order of each sort on the structure and k-points of the search's rougher runs, and so leaves out what each gains by relaxing.", "The remaining notes are on the crystal's structure and ground state.", "Beside the open 4f shell of trivalent Ce, the gap in r²SCAN+rVV10 usually opens at the 4f levels, and one of this size was typically a third of HSE06's in our tests."]}}